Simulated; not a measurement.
{"subject": "Diffusion of N along the coincidence interface of Mo(110) with Ta-terminated WC-type TaN(0001)", "series": ["Solutes and the host's own atoms diffusing along the coincidence interface of Mo(110) with Ta-terminated WC-type TaN(0001), in which the moving element changes", "Diffusion of N along interfaces of Mo (bcc), in which the liner or cap changes"], "method": "Plane-wave PAW r²SCAN, at a cutoff of 510 eV, with no spin–orbit coupling, zero-point energy, tunnelling or entropy. The periodic cell has 188 sites and one defect, 7.7 Å from its images. Its size is fixed, as are the atoms at its second interface, 13.5 Å away through the Mo and 11.1 Å on the other side. The perfect crystal's cell has 128 sites, and meshes that are about as dense. A learned potential proposed the defect's forms and the hops between them, some of several atoms at once, from 4.5 Å into the Mo, where heights are negative, to 1.0 Å beyond the interface. The guest wasn't tried on the sites of the TaN or inside that, where it may lie lower. An optimiser of ours then relaxed on r²SCAN's forces the forms that might be lowest, and the forms and saddles of the lowest routes, aiming at 0.03 eV/Å, on 3 k-points and with a Gaussian smearing of 0.25 eV. Those runs had no spin. Hops in which atoms pass from site to site in a ring round the cell were left out. Each relaxed hop was traced from end to end, in steps that move no atom by more than about 1 Å, so a short one may have no points but its ends and its top. No frequencies were calculated. Each energy is a single point on 23 k-points, with a search for lower electronic states, extrapolated from a smearing of 0.15 eV. There the program solves a few k-points and interpolates to the rest, and the search's trials take a coarser mesh. The other methods are such single points on r²SCAN's deciding structures, on 23 k-points, scaled to their own volume of Mo: PBEsol (480 eV, lengths × 0.9932) and RPBE (480 eV, lengths × 1.008). Lengths, charges and moments are r²SCAN's. A route is a chain of hops that carries N on without end, at least partly along the named direction, and its migration barrier is its highest point over that defect's lowest form. Each activation energy counts from the lowest state in its own cell, so where the interface binds the mover it can have a higher one than the crystal and still carry more. An activation energy adds the cost of forming that defect from the lowest state of N in the same cell, with the host's atoms taken from or given to the perfect crystal. N was made to travel only as an interstitial.", "known_errors": "In random cases without a gap, a second search, twice as hard and on another potential, changed the easiest direction's value by 0.03 eV on average (2% of the mean value), and by over 0.1 eV in 4 of 32, and the other direction's by 0.02 eV on average (1% of the mean value), and by over 0.1 eV in 3 of 32. In tests, mostly of metals' grain boundaries, a new search in a cell of about twice the area changed the easiest direction's value by 0.15 eV on average (8% of the mean value), and by over 0.1 eV in 7 of 12, and the other direction's by 0.13 eV on average (6% of the mean value), and by over 0.1 eV in 3 of 11. One ordered boundary or interface at 0 K isn't a real one, which is more disordered and has many routes.", "lab_check": "This sort missed its lab check, of activation energies along wires' interfaces. Differences between liners or caps were off by 0.39 eV, or 128% of their measured size. Real liners and caps are often amorphous, and ours are crystals.", "clean_interface": {"method": "r²SCAN", "surface_cells_of_wire_and_partner": [15, 14], "angle_between_their_shortest_lattice_vectors_deg": 0.4, "wire_strain_percent": 0, "partner_principal_strains_percent": [1.4, -0.7], "wire_thickness_A": 13.5, "partner_thickness_A": 11.0, "wire_atoms_in_a_full_layer": 15, "wire_atoms_added_at_the_interface": 0, "wires_outer_layers": [{"atoms": 15, "spacing_from_the_partners_first_layer_A": 2.37}], "pairs_across_the_interface": {"Mo-N": {"shortest_A": 3.87}, "Mo-Ta": {"shortest_A": 2.72, "within_3.89_A": {"pairs_per_nm2": 53.2, "mean_A": 3.09}}}, "work_of_separation_J_m2": 5.8, "work_of_parting_one_layer_within_the_wire_J_m2": 6.04, "found_by": "learned potentials' searches over translations and the number of the wire's atoms, with the lowest forms relaxed in r²SCAN. The orientation and termination were chosen, and the interface was kept sharp."}, "in_the_perfect_crystal": [{"defect": "N on a site", "searched": {"PET-MAD": {"starts": 5, "forms": 1}, "r²SCAN": {"forms": 1}}, "forms": [{"form": "A", "N": {"neighbours_A": {"Mo": [2.03, 2.12, 2.12, 2.12, 2.12]}, "next_atom_beyond_those_A": 3.45, "Voronoi_volume_A3": 12.8, "from_the_nearest_Mo_site_A": 1.37, "Bader_charge_e": -1.41}, "over_the_lowest_form_eV": {"r²SCAN": 0.0}}], "lowest_form_over_the_lowest_state_of_N_here_eV": {"r²SCAN": 1.05, "PBEsol": 0.96, "RPBE": 0.87}}, {"defect": "N as an interstitial", "searched": {"PET-MAD": {"starts": 18, "forms": 1, "paths": 10}, "r²SCAN": {"forms": 1, "paths": 1}}, "forms": [{"form": "A", "N": {"neighbours_A": {"Mo": [1.93, 1.93, 2.19, 2.19, 2.19, 2.19]}, "next_atom_beyond_those_A": 3.54, "Voronoi_volume_A3": 9.2, "Bader_charge_e": -1.54}, "over_the_lowest_form_eV": {"r²SCAN": 0.0}}], "lowest_form_over_the_lowest_state_of_N_here_eV": {"r²SCAN": 0.0, "PBEsol": 0.0, "RPBE": 0.0}, "main_hops": [{"hop": 1, "between_forms": ["A", "A"], "atoms_that_move_A": [["N", 1.57]], "N_at_the_top": {"neighbours_A": {"Mo": [1.95, 1.95, 1.95, 1.95]}, "next_atom_beyond_those_A": 2.87, "Voronoi_volume_A3": 10.0, "Bader_charge_e": -1.44}, "top_over_its_two_ends_eV": {"r²SCAN": [0.79, 0.79]}, "top_over_the_lowest_form_eV": {"r²SCAN": 0.79}}], "lowest_route_in_any_direction": {"hops_in_a_repeat": 2, "repeat_A": 3.15, "highest_hop": 1, "migration_barrier_eV": {"r²SCAN": 0.79, "PBEsol": 0.79, "RPBE": 0.68}}}], "at_the_interface": [{"defect": "N on a site", "searched": {"PET-MAD": {"starts": 46, "forms": 31}, "r²SCAN": {"forms": 2}}, "forms": [{"form": "A", "N": {"height_A": -0.07, "neighbours_A": {"Mo": [2.03, 2.14], "Ta": [2.03, 2.15, 2.15]}, "next_atom_beyond_those_A": 2.74, "Voronoi_volume_A3": 12.8, "from_the_nearest_Mo_site_A": 1.69, "Bader_charge_e": -1.57}, "over_the_lowest_form_eV": {"r²SCAN": 0.0}}], "lowest_form_over_the_lowest_state_of_N_here_eV": {"r²SCAN": 2.22, "PBEsol": 2.17, "RPBE": 1.95}}, {"defect": "N as an interstitial", "searched": {"PET-MAD": {"starts": 224, "forms": 89, "paths": 783}, "r²SCAN": {"forms": 15, "paths": 13, "further_tops_looked_at": 13}}, "forms": [{"form": "A", "N": {"height_A": 0.05, "neighbours_A": {"Mo": [2.04, 2.11, 2.19], "Ta": [2.09, 2.11, 2.2]}, "next_atom_beyond_those_A": 3.03, "Voronoi_volume_A3": 9.6, "Bader_charge_e": -1.73}, "over_the_lowest_form_eV": {"r²SCAN": 0.0}}, {"form": "B", "N": {"height_A": -0.02, "neighbours_A": {"Mo": [2.02, 2.11, 2.23], "Ta": [2.07, 2.08, 2.2]}, "next_atom_beyond_those_A": 2.71, "Voronoi_volume_A3": 9.4, "Bader_charge_e": -1.67}, "over_the_lowest_form_eV": {"r²SCAN": 0.28}}, {"form": "C", "N": {"height_A": 0.04, "neighbours_A": {"Mo": [2.0, 2.15, 2.18], "Ta": [2.05, 2.15, 2.21]}, "next_atom_beyond_those_A": 3.05, "Voronoi_volume_A3": 9.6, "Bader_charge_e": -1.73}, "over_the_lowest_form_eV": {"r²SCAN": 0.42}}, {"form": "D", "N": {"height_A": -0.02, "neighbours_A": {"Mo": [1.98, 2.16, 2.21], "Ta": [2.01, 2.13, 2.21]}, "next_atom_beyond_those_A": 2.72, "Voronoi_volume_A3": 9.4, "Bader_charge_e": -1.67}, "over_the_lowest_form_eV": {"r²SCAN": 0.7}}, {"form": "E", "N": {"height_A": 0.03, "neighbours_A": {"Mo": [1.95, 2.19, 2.19], "Ta": [1.99, 2.2, 2.23]}, "next_atom_beyond_those_A": 3.08, "Voronoi_volume_A3": 9.6, "Bader_charge_e": -1.73}, "over_the_lowest_form_eV": {"r²SCAN": 1.12}}, {"form": "F", "N": {"height_A": -0.01, "neighbours_A": {"Mo": [1.94, 2.21, 2.22], "Ta": [1.97, 2.19, 2.23]}, "next_atom_beyond_those_A": 2.74, "Voronoi_volume_A3": 9.5, "Bader_charge_e": -1.66}, "over_the_lowest_form_eV": {"r²SCAN": 1.21}}, {"form": "G", "N": {"height_A": 0.01, "neighbours_A": {"Mo": [1.91, 2.2, 2.24], "Ta": [1.96, 2.24, 2.24]}, "next_atom_beyond_those_A": 3.03, "Voronoi_volume_A3": 9.7, "Bader_charge_e": -1.72}, "over_the_lowest_form_eV": {"r²SCAN": 1.77}}, {"form": "H", "N": {"height_A": -0.01, "neighbours_A": {"Mo": [1.91, 2.23, 2.27], "Ta": [1.94, 2.23, 2.24]}, "next_atom_beyond_those_A": 2.75, "Voronoi_volume_A3": 9.7, "Bader_charge_e": -1.65}, "over_the_lowest_form_eV": {"r²SCAN": 1.77}}], "lowest_form_over_the_lowest_state_of_N_here_eV": {"r²SCAN": 0.0, "PBEsol": 0.0, "RPBE": 0.0}, "main_hops": [{"hop": 1, "between_forms": ["B", "G"], "atoms_that_move_A": [["N", 1.59]], "N_at_the_top": {"height_A": 0.23, "neighbours_A": {"Mo": [1.95], "Ta": [1.96, 1.96]}, "next_atom_beyond_those_A": 2.29, "Voronoi_volume_A3": 10.4, "Bader_charge_e": -1.61}, "top_over_its_two_ends_eV": {"r²SCAN": [2.03, 0.55]}, "top_over_the_lowest_form_eV": {"r²SCAN": 2.31}}, {"hop": 2, "between_forms": ["D", "G"], "atoms_that_move_A": [["N", 1.45]], "N_at_the_top": {"height_A": 0.2, "neighbours_A": {"Ta": [1.94, 1.98], "Mo": [1.96]}, "next_atom_beyond_those_A": 2.25, "Voronoi_volume_A3": 10.5, "Bader_charge_e": -1.63}, "top_over_its_two_ends_eV": {"r²SCAN": [1.7, 0.64]}, "top_over_the_lowest_form_eV": {"r²SCAN": 2.4}}, {"hop": 3, "between_forms": ["C", "H"], "atoms_that_move_A": [["N", 1.46]], "N_at_the_top": {"height_A": 0.08, "neighbours_A": {"Mo": [1.9], "Ta": [1.97, 2.02]}, "next_atom_beyond_those_A": 2.35, "Voronoi_volume_A3": 10.6, "Bader_charge_e": -1.58}, "top_over_its_two_ends_eV": {"r²SCAN": [1.99, 0.65]}, "top_over_the_lowest_form_eV": {"r²SCAN": 2.42}}, {"hop": 4, "between_forms": ["F", "E"], "atoms_that_move_A": [["N", 1.46]], "N_at_the_top": {"height_A": 0.02, "neighbours_A": {"Ta": [1.94, 2.04], "Mo": [1.98, 2.03]}, "next_atom_beyond_those_A": 2.77, "Voronoi_volume_A3": 10.4, "Bader_charge_e": -1.62}, "top_over_its_two_ends_eV": {"r²SCAN": [1.31, 1.41]}, "top_over_the_lowest_form_eV": {"r²SCAN": 2.52}}], "lowest_route_along_[-111]": {"hops_in_a_repeat": 12, "repeat_A": {"[-111]": 13.64, "[1-12]": 7.72}, "highest_hop": 4, "migration_barrier_eV": {"r²SCAN": 2.52, "PBEsol": 2.47, "RPBE": 2.28}}, "lowest_route_along_[1-12]": {"hops_in_a_repeat": 12, "repeat_A": {"[-111]": 13.64, "[1-12]": 7.72}, "highest_hop": 4, "migration_barrier_eV": {"r²SCAN": 2.52, "PBEsol": 2.47, "RPBE": 2.28}}}], "result": {"in the perfect crystal": {"carried_in_r²SCAN_by": "N as an interstitial", "activation_energy_eV": {"r²SCAN": 0.79, "PBEsol": 0.79, "RPBE": 0.68}}, "along [-111]": {"carried_in_r²SCAN_by": "N as an interstitial", "activation_energy_eV": {"r²SCAN": 2.52, "PBEsol": 2.47, "RPBE": 2.28}}, "along [1-12]": {"carried_in_r²SCAN_by": "N as an interstitial", "activation_energy_eV": {"r²SCAN": 2.52, "PBEsol": 2.47, "RPBE": 2.28}}, "segregation_energy_eV_negative_if_bound": {"r²SCAN": -2.38, "PBEsol": -2.28, "RPBE": -2.13}, "easiest_top_over_the_lowest_state_in_the_perfect_crystal_eV": {"r²SCAN": 0.14, "PBEsol": 0.19, "RPBE": 0.15}, "easiest_direction_less_the_perfect_crystal_eV": {"r²SCAN": 1.73, "PBEsol": 1.67, "RPBE": 1.59}, "agreement": "The methods agree on the sign. In r²SCAN, PBEsol and RPBE the activation energy is higher along the interface. They span 0.14 eV, or 8% of the largest.", "with_the_segregation_energy_counted": {"about": "That difference plus the segregation energy is the change in the activation energy of the flux of N, while it's dilute and in equilibrium with the perfect crystal. A strongly bound one soon fills its sites, and then gains less.", "easiest_direction_less_the_perfect_crystal_eV": {"r²SCAN": -0.65, "PBEsol": -0.61, "RPBE": -0.53}, "agreement": "The methods agree on the sign. In r²SCAN, PBEsol and RPBE that flux has a lower activation energy along the interface. They span 0.12 eV, or 18% of the largest."}, "log10_rates": {"about": "The common logarithm of (kT/h) exp(−E/kT), per second, with that activation energy as E. The prefactor is assumed, and entropies and correlation are left out, so it may be off by a few powers of ten.", "at_100_C": {"easiest direction": {"r²SCAN": -21.1, "PBEsol": -20.5, "RPBE": -17.9, "spread": 3.2}, "perfect crystal": {"r²SCAN": 2.2, "PBEsol": 2.2, "RPBE": 3.7, "spread": 1.5}}, "at_400_C": {"easiest direction": {"r²SCAN": -5.7, "PBEsol": -5.3, "RPBE": -3.9, "spread": 1.8}, "perfect crystal": {"r²SCAN": 7.2, "PBEsol": 7.2, "RPBE": 8.1, "spread": 0.9}}}}, "structures": {"of": "N as an interstitial, at the interface, relaxed in r²SCAN", "cell_A": [[0.0, 7.7175, 0.0], [-13.6428, 0.0, 0.0], [-0.8689, -1.413, 24.5561]], "interface_at_z_A": 12.28, "symbols": "Mo Mo Mo Mo Mo Mo Mo Mo Mo Mo Mo Mo Mo Mo Mo N N N N N N N N N N N N N N Ta Ta Ta Ta Ta Ta Ta Ta Ta Ta Ta Ta Ta Ta Mo Mo Mo Mo Mo Mo Mo Mo Mo Mo Mo Mo Mo Mo Mo Mo Mo Mo Mo Mo Mo Mo Mo Mo Mo Mo Mo Mo Mo Mo Mo Mo Mo Mo Mo Mo Mo Mo Mo Mo Mo Mo Mo Mo Mo Mo Mo Mo Mo Mo Mo Mo Mo Mo Mo Mo Mo Mo Mo Mo Mo Mo Mo Mo Mo Mo Mo Mo Mo Mo Mo Mo Mo Mo Mo Ta Ta Ta Ta Ta Ta Ta Ta Ta Ta Ta Ta Ta Ta N N N N N N N N N N N N N N Ta Ta Ta Ta Ta Ta Ta Ta Ta Ta Ta Ta Ta Ta N N N N N N N N N N N N N N Ta Ta Ta Ta Ta Ta Ta Ta Ta Ta Ta Ta Ta Ta N", "lowest_form_A": [[1.03, -1.68, 24.53], [0.11, -6.86, 24.51], [-0.8, -4.3, 24.51], [3.75, -1.59, 24.49], [2.85, -6.74, 24.52], [1.95, -4.21, 24.54], [6.5, -1.71, 24.45], [5.58, -6.8, 24.46], [4.66, -4.19, 24.46], [9.23, -1.82, 24.5], [8.32, -6.94, 24.47], [7.41, -4.33, 24.46], [11.92, -1.76, 24.55], [11.88, -5.52, 0.0], [10.12, -4.39, 24.54], [12.66, -4.96, 20.65], [9.75, -4.38, 20.65], [6.84, -3.89, 20.66], [3.92, -3.42, 20.68], [0.98, -2.83, 20.67], [11.69, -2.18, 20.65], [8.79, -1.64, 20.65], [5.87, -8.88, 20.66], [2.94, -8.38, 20.68], [0.0, -7.75, 20.65], [10.72, -7.13, 20.65], [7.82, -6.62, 20.65], [4.9, -6.15, 20.67], [1.96, -5.61, 20.68], [12.35, -6.58, 22.11], [9.42, -5.96, 22.14], [6.52, -5.57, 22.13], [3.61, -5.16, 22.14], [0.66, -4.51, 22.12], [11.37, -3.78, 22.12], [8.45, -3.24, 22.14], [5.56, -2.87, 22.14], [2.63, -2.4, 22.14], [-0.32, -1.69, 22.12], [10.4, -8.71, 22.13], [7.48, -8.26, 22.13], [4.59, -7.88, 22.14], [1.64, -7.33, 22.13], [0.97, -1.57, 2.22], [0.07, -6.73, 2.22], [12.8, -4.17, 2.2], [3.71, -1.55, 2.17], [2.8, -6.7, 2.18], [1.88, -4.13, 2.2], [6.44, -1.56, 2.13], [5.53, -6.7, 2.14], [4.62, -4.12, 2.15], [9.15, -1.59, 2.15], [8.25, -6.73, 2.13], [7.34, -4.14, 2.13], [11.89, -1.6, 2.19], [10.98, -6.75, 2.18], [10.06, -4.17, 2.17], [0.05, -2.85, 4.41], [12.78, -0.28, 4.41], [11.87, -5.43, 4.4], [2.79, -2.85, 4.4], [1.88, -0.28, 4.4], [0.97, -5.43, 4.41], [5.51, -2.84, 4.38], [4.61, -0.27, 4.39], [3.7, -5.42, 4.4], [8.23, -2.86, 4.38], [7.32, -0.28, 4.38], [6.42, -5.42, 4.38], [10.96, -2.86, 4.4], [10.05, -0.29, 4.39], [9.14, -5.43, 4.38], [12.77, -4.14, 6.63], [11.86, -1.56, 6.63], [10.95, -6.71, 6.62], [1.87, -4.13, 6.63], [0.96, -1.56, 6.63], [0.05, -6.71, 6.63], [4.59, -4.12, 6.63], [3.68, -1.55, 6.64], [2.78, -6.7, 6.64], [7.31, -4.14, 6.63], [6.4, -1.56, 6.62], [5.5, -6.7, 6.63], [10.04, -4.14, 6.61], [9.13, -1.57, 6.62], [8.22, -6.71, 6.62], [11.87, -5.44, 8.83], [10.95, -2.86, 8.85], [10.03, -8.01, 8.83], [0.94, -5.4, 8.85], [0.04, -2.84, 8.84], [12.76, -7.99, 8.83], [3.68, -5.39, 8.87], [2.78, -2.82, 8.87], [1.87, -7.97, 8.86], [6.38, -5.4, 8.85], [5.49, -2.83, 8.88], [4.58, -7.97, 8.88], [9.13, -5.43, 8.84], [8.21, -2.87, 8.84], [7.3, -8.01, 8.85], [10.89, -6.82, 11.1], [10.03, -4.22, 11.03], [9.14, -1.62, 11.08], [0.04, -6.69, 11.06], [12.76, -4.18, 11.09], [11.89, -1.64, 11.08], [2.77, -6.58, 11.09], [1.87, -4.02, 11.06], [0.97, -1.49, 11.05], [5.48, -6.67, 11.11], [4.59, -4.06, 11.12], [3.68, -1.45, 11.11], [8.09, -6.68, 10.98], [7.33, -4.16, 11.1], [6.41, -1.58, 11.11], [12.4, -6.66, 13.48], [9.42, -5.88, 13.46], [6.51, -5.5, 13.45], [3.62, -5.13, 13.45], [0.7, -4.6, 13.47], [11.4, -3.86, 13.49], [8.46, -3.2, 13.45], [5.55, -2.82, 13.45], [2.65, -2.41, 13.45], [-0.27, -1.78, 13.48], [10.53, -1.11, 13.51], [7.46, -8.22, 13.43], [4.59, -7.84, 13.45], [1.68, -7.38, 13.46], [12.69, -5.01, 14.95], [9.77, -4.38, 14.96], [6.85, -3.87, 14.94], [3.94, -3.41, 14.93], [1.01, -2.87, 14.92], [11.73, -2.23, 14.98], [8.8, -1.63, 14.95], [5.89, -1.15, 14.93], [2.96, -8.39, 14.92], [0.03, -7.8, 14.93], [10.74, -7.16, 14.94], [7.82, -6.6, 14.92], [4.91, -6.14, 14.93], [1.99, -5.64, 14.92], [12.37, -6.66, 16.36], [9.44, -6.07, 16.35], [6.52, -5.54, 16.35], [3.6, -5.04, 16.35], [0.68, -4.49, 16.36], [11.4, -3.88, 16.37], [8.47, -3.32, 16.35], [5.55, -2.81, 16.35], [2.63, -2.29, 16.35], [-0.29, -1.71, 16.36], [10.42, -1.12, 16.36], [7.5, -8.29, 16.34], [4.58, -7.79, 16.35], [1.65, -7.25, 16.35], [12.69, -5.0, 17.8], [9.76, -4.42, 17.8], [6.84, -3.89, 17.8], [3.92, -3.38, 17.8], [1.0, -2.82, 17.8], [11.72, -2.23, 17.8], [8.79, -1.66, 17.8], [5.87, -1.15, 17.8], [2.95, -8.35, 17.8], [0.02, -7.77, 17.8], [10.74, -7.18, 17.79], [7.82, -6.64, 17.79], [4.9, -6.13, 17.8], [1.97, -5.59, 17.8], [12.36, -6.64, 19.24], [9.43, -6.07, 19.24], [6.51, -5.55, 19.24], [3.59, -5.04, 19.25], [0.67, -4.47, 19.24], [11.38, -3.87, 19.24], [8.46, -3.32, 19.24], [5.54, -2.81, 19.24], [2.62, -2.29, 19.25], [-0.31, -1.69, 19.24], [10.41, -8.82, 19.24], [7.49, -8.29, 19.24], [4.57, -7.79, 19.24], [1.64, -7.24, 19.24], [9.28, -7.65, 12.33]], "top_of_the_easiest_route_A": [[1.03, -1.68, 24.53], [0.11, -6.86, 24.51], [-0.8, -4.3, 24.51], [3.75, -1.59, 24.49], [2.85, -6.74, 24.52], [1.95, -4.21, 24.54], [6.5, -1.71, 24.45], [5.58, -6.8, 24.46], [4.66, -4.19, 24.46], [9.23, -1.82, 24.5], [8.32, -6.94, 24.47], [7.41, -4.33, 24.46], [11.92, -1.76, 24.55], [11.88, -5.52, 0.0], [10.12, -4.39, 24.54], [12.66, -4.96, 20.65], [9.75, -4.38, 20.65], [6.84, -3.89, 20.66], [3.92, -3.42, 20.68], [0.98, -2.83, 20.67], [11.69, -2.18, 20.65], [8.79, -1.64, 20.65], [5.87, -8.88, 20.66], [2.94, -8.38, 20.68], [0.0, -7.75, 20.65], [10.72, -7.13, 20.65], [7.82, -6.62, 20.65], [4.9, -6.15, 20.67], [1.96, -5.61, 20.68], [12.35, -6.58, 22.11], [9.42, -5.96, 22.14], [6.52, -5.57, 22.13], [3.61, -5.16, 22.14], [0.66, -4.51, 22.12], [11.37, -3.78, 22.12], [8.45, -3.24, 22.14], [5.56, -2.87, 22.14], [2.63, -2.4, 22.14], [-0.32, -1.69, 22.12], [10.4, -8.71, 22.13], [7.48, -8.26, 22.13], [4.59, -7.88, 22.14], [1.64, -7.33, 22.13], [0.98, -1.58, 2.21], [0.08, -6.74, 2.21], [12.81, -4.18, 2.19], [3.72, -1.56, 2.16], [2.81, -6.71, 2.17], [1.89, -4.14, 2.19], [6.44, -1.57, 2.13], [5.54, -6.71, 2.14], [4.63, -4.13, 2.15], [9.16, -1.6, 2.14], [8.26, -6.74, 2.13], [7.35, -4.16, 2.13], [11.9, -1.61, 2.18], [10.98, -6.76, 2.17], [10.07, -4.18, 2.16], [0.07, -2.87, 4.39], [12.8, -0.3, 4.39], [11.89, -5.45, 4.39], [2.81, -2.87, 4.39], [1.9, -0.3, 4.39], [0.99, -5.44, 4.39], [5.53, -2.86, 4.38], [4.63, -0.29, 4.38], [3.72, -5.44, 4.39], [8.25, -2.88, 4.37], [7.34, -0.3, 4.37], [6.44, -5.44, 4.37], [10.98, -2.88, 4.38], [10.06, -0.31, 4.38], [9.16, -5.46, 4.37], [12.8, -4.16, 6.6], [11.88, -1.6, 6.6], [10.98, -6.75, 6.6], [1.89, -4.15, 6.61], [0.98, -1.58, 6.6], [0.07, -6.73, 6.6], [4.62, -4.16, 6.62], [3.71, -1.58, 6.62], [2.8, -6.72, 6.62], [7.34, -4.17, 6.62], [6.44, -1.59, 6.62], [5.53, -6.74, 6.62], [10.07, -4.17, 6.6], [9.16, -1.6, 6.6], [8.25, -6.75, 6.62], [11.9, -5.47, 8.8], [10.99, -2.91, 8.81], [10.08, -8.06, 8.83], [0.97, -5.42, 8.82], [0.06, -2.86, 8.8], [12.8, -8.03, 8.79], [3.7, -5.44, 8.83], [2.78, -2.83, 8.82], [1.88, -7.99, 8.84], [6.43, -5.47, 8.86], [5.53, -2.86, 8.85], [4.62, -8.0, 8.87], [9.18, -5.51, 8.81], [8.26, -2.91, 8.83], [7.35, -8.06, 8.86], [10.97, -6.84, 11.01], [10.1, -4.29, 11.02], [9.16, -1.75, 11.05], [0.06, -6.72, 11.06], [12.79, -4.18, 11.08], [11.88, -1.64, 11.05], [2.8, -6.58, 11.07], [1.85, -4.05, 11.03], [0.98, -1.5, 11.03], [5.55, -6.76, 11.09], [4.49, -3.99, 10.97], [3.67, -1.45, 11.1], [8.3, -6.89, 11.1], [7.48, -4.36, 10.99], [6.43, -1.61, 11.1], [12.34, -6.61, 13.47], [9.42, -5.97, 13.46], [6.58, -5.63, 13.53], [3.62, -5.11, 13.45], [0.66, -4.54, 13.47], [11.36, -3.79, 13.48], [8.48, -3.23, 13.46], [5.45, -2.75, 13.57], [2.61, -2.37, 13.45], [-0.33, -1.72, 13.47], [10.39, -1.01, 13.46], [7.46, -8.29, 13.47], [4.57, -7.81, 13.46], [1.66, -7.32, 13.45], [12.67, -4.97, 14.94], [9.76, -4.38, 14.94], [6.84, -3.88, 14.96], [3.9, -3.39, 14.96], [0.98, -2.83, 14.92], [11.69, -2.19, 14.95], [8.79, -1.64, 14.95], [5.88, -1.14, 14.98], [2.94, -8.36, 14.92], [0.0, -7.76, 14.92], [10.72, -7.14, 14.94], [7.84, -6.63, 14.98], [4.91, -6.14, 14.95], [1.98, -5.61, 14.89], [12.36, -6.63, 16.35], [9.44, -6.06, 16.36], [6.51, -5.54, 16.38], [3.58, -5.03, 16.36], [0.66, -4.46, 16.35], [11.38, -3.86, 16.36], [8.45, -3.32, 16.36], [5.53, -2.8, 16.39], [2.6, -2.27, 16.36], [-0.32, -1.69, 16.35], [10.4, -1.1, 16.36], [7.49, -8.29, 16.37], [4.56, -7.78, 16.37], [1.64, -7.23, 16.34], [12.68, -4.98, 17.79], [9.76, -4.41, 17.8], [6.84, -3.89, 17.81], [3.9, -3.38, 17.81], [0.98, -2.81, 17.8], [11.7, -2.21, 17.8], [8.78, -1.66, 17.8], [5.86, -1.14, 17.81], [2.93, -8.34, 17.8], [0.01, -7.75, 17.79], [10.73, -7.17, 17.8], [7.81, -6.64, 17.81], [4.88, -6.12, 17.81], [1.96, -5.57, 17.8], [12.35, -6.63, 19.23], [9.43, -6.06, 19.24], [6.51, -5.55, 19.25], [3.58, -5.04, 19.25], [0.66, -4.46, 19.24], [11.38, -3.86, 19.24], [8.46, -3.31, 19.24], [5.53, -2.81, 19.25], [2.61, -2.28, 19.25], [-0.32, -1.69, 19.24], [10.4, -8.82, 19.24], [7.48, -8.29, 19.25], [4.56, -7.79, 19.25], [1.63, -7.23, 19.24], [5.95, -4.13, 12.3]]}, "run_times": ["search for forms and paths on the learned potential PET-MAD, 14 runs (128 to 189 atoms): 1 to 3,460 s each on 8 vCPUs (AMD EPYC, AMD EPYC 9755, Intel Xeon).", "search for forms and paths on the learned potential PET-MAD, 2 runs (188 to 189 atoms): 17 to 7,245 s each on 16 vCPUs (AMD EPYC 9755, Intel Xeon).", "r²SCAN relaxations of forms, paths and saddles in the DFT code, 35 runs (188 to 189 atoms): 164 to 3,192 s each on 16 vCPUs (AMD EPYC, Intel Xeon).", "force constants on the learned potential PET-MAD, from which DFT's optimiser starts (188 atoms): 63 s on 8 vCPUs (AMD EPYC 9755).", "r²SCAN relaxations of forms, paths and saddles in the DFT code (188 atoms): 20 s on one H100.", "r²SCAN single point, with a search for lower electronic states, in the DFT code, 16 runs (128 to 189 atoms): 36 to 88 s each on one H100.", "PBEsol stresses of the perfect crystal, for its lattice, in the DFT code (1 atoms): 5 s on 16 vCPUs (AMD EPYC).", "PBEsol single point, with a search for lower electronic states, in the DFT code, 6 runs (128 to 189 atoms): 30 to 46 s each on one H100.", "RPBE stresses of the perfect crystal, for its lattice, in the DFT code (1 atoms): 4 s on 16 vCPUs (AMD EPYC).", "RPBE single point, with a search for lower electronic states, in the DFT code, 6 runs (128 to 189 atoms): 18 to 73 s each on one H100.", "r²SCAN single point, with a search for lower electronic states, in the DFT code (188 atoms): 62 s on one H200.", "PBEsol single point, with a search for lower electronic states, in the DFT code (188 atoms): 27 s on one H200.", "RPBE single point, with a search for lower electronic states, in the DFT code (188 atoms): 40 s on one H200.", "r²SCAN relaxations of forms, paths and saddles in the DFT code, 3 runs (128 to 129 atoms): 866 to 1,011 s each on 8 vCPUs (Intel Xeon).", "r²SCAN single point, with a search for lower electronic states, in the DFT code (128 atoms): 387 s on 16 vCPUs (AMD EPYC).", "PBEsol single point, with a search for lower electronic states, in the DFT code (128 atoms): 217 s on 16 vCPUs (AMD EPYC).", "RPBE single point, with a search for lower electronic states, in the DFT code (128 atoms): 160 s on 16 vCPUs (AMD EPYC)."]}